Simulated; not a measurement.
{"formula": "Ti6MnIn2", "space_group": "P-62m", "property": "plasma frequency and Fermi velocity", "method": {"name": "r²SCAN", "program": "The DFT code and BoltzTraP2 26.3.1", "known_error": "In our tests on 28 metals, its plasma frequencies missed the measured ones by 13% in the median and were mostly too high, most of all in the magnets Fe and FeSn, at 1.7 and 2.6 times the measured."}, "notes": ["BoltzTraP2 interpolated the bands from 308 irreducible k-points. The sums over the Fermi surface are at 300 K, without spin–orbit coupling, averaged over magnetic domains. The plasma frequency is Drude's, unscreened. All electrons are taken to have one mean free path λ, which isn't calculated. Correlations that make electrons heavier are left out.", "These are the figures of the magnetic order that is given, and can change much with that order.", "The remaining notes are on the crystal's structure and ground state.", "A non-collinear magnetic order, of which none was calculated, may be lower.", "r²SCAN can give a metal moments that are too large, or that the real one lacks, and can choose the wrong order."], "caution": "The crystal's structure or ground state is in some doubt; see the notes after the results.", "values": {"plasma_frequency_eV": 0.84, "rms_fermi_velocity_1e5_m_per_s": 1.36, "resistivity_times_mean_free_path_1e-16_ohm_m2": 103, "lowest_plasma_frequency_eV": 0.81, "highest_plasma_frequency_eV": 0.88, "resistivity_times_mean_free_path_along_best_axis_1e-16_ohm_m2": 102, "resistivity_times_mean_free_path_along_worst_axis_1e-16_ohm_m2": 104}, "structure": {"cell": {"a": 7.715, "c": 3.139}, "sites": [["Ti", "3f", 0.3573, 0, 0], ["Ti", "3g", 0.7477, 0, 0.5], ["Mn", "1a", 0, 0, 0], ["In", "2d", "1/3", "2/3", 0.5]], "relaxed_in": "r²SCAN", "starting_structure": "a guess, made by putting other elements into a known structure and scaling its cell"}, "ground_state": {"method": "r²SCAN", "program": "dft", "energy_above_hull_meV_per_atom": 55, "magnetic_order": "antiferromagnetic"}, "notes_on_the_results": {"notes": ["The plasma frequency is 0.81 eV in the ab plane and 0.88 along c, with a root mean square of 0.84. On their own k-mesh, these sums have 0.26 states per eV and atom at the Fermi level.", "The resistivity times λ is 102 × 10⁻¹⁶ Ω m² in the ab plane and 104 along c, with a harmonic mean of 103.", "The remaining notes are on the crystal's structure and ground state.", "In its magnetic order, a distortion strains the crystal by up to 0.3% and shifts atoms by up to 0.02 Å, which is averaged out in the structure that is given."]}, "run_times": {"this_property": ["r²SCAN single point with band energies, 5 runs (18 atoms, 300 k-points, spin-polarised): from 76 s (bands at 48 k-points) to 3.9 min (bands at 320 k-points) on 16 vCPUs (AMD EPYC), summing to 14 min.", "BoltzTraP2, band interpolation and Boltzmann transport, 3 runs (18 atoms): from 6 s (20 bands, 48 irreducible k-points) to 7 s (22 bands, 308 irreducible k-points) on 4 vCPUs (AMD EPYC), summing to 19 s.", "Together these used 3.6 vCPU-hours."]}}